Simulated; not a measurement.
{"material": "amorphous Ge₃₄Te₆₆", "family": "chalcogenide glasses", "design": {"Ge": 34, "As": 0, "Sb": 0, "Si": 0, "Ga": 0, "chalcogens": {"Te": 100}}, "nominal_atomic_percent": {"Ge": 34, "Te": 66.0}, "method": "One small cell of this glass, which a learned potential quenched from the melt. r²SCAN-D3 in the DFT code relaxed the atoms without spin, in a cell whose volume the potential had set, and HSE06 was run on the result. A gap lies between a cell's highest filled and lowest empty levels at Γ. The gap without tail states leaves about four orbitals per hundred atoms out of each band. The formation energy is from the elements' crystals, with no correction. The quench is many orders of magnitude faster than any real melt's, and the glass has no hydrogen or pores, so a deposited film may be denser or lighter. This composition may crystallise or unmix when it is really melted. In tests r²SCAN-D3 lowered the potential's resting cells by 20 to 75 meV/atom, so the potential's structures are approximate.", "check_against_measurements": "None of these values has been checked against measurements.", "atoms_in_the_cell": {"Ge": 27, "Te": 53}, "shows_crystalline_order": false, "formation_energy_ev_per_atom": 0.055, "r2scan_gap_ev": 0.315, "r2scan_gap_without_tail_states_ev": 0.88, "hse06_gap_ev": 0.572, "hse06_gap_without_tail_states_ev": 1.177, "relaxation": {"converged": true, "steps": 16, "energy_change_ev": -2.126, "largest_force_left_ev_per_angstrom": 0.045}, "structure_from_the_learned_potential": {"cubic_cell_side_angstrom": 13.973, "positions_angstrom": {"Ge": [[3.126, 5.898, 4.264], [7.217, 13.177, 12.524], [2.824, 3.654, 0.565], [9.035, 8.759, 6.346], [0.18, 2.807, 3.157], [13.654, 6.497, 10.795], [12.476, 11.299, 7.147], [13.226, 10.598, 11.167], [5.468, 8.875, 5.207], [1.857, 10.298, 4.431], [1.499, 12.871, 10.037], [5.057, 11.463, 10.454], [13.892, 12.965, 4.704], [11.774, 4.993, 1.506], [9.999, 4.817, 11.416], [2.387, 3.873, 9.787], [2.623, 13.919, 2.112], [9.753, 1.568, 2.217], [6.772, 4.931, 13.898], [4.908, 10.058, 2.764], [5.484, 6.394, 1.538], [3.177, 4.028, 6.083], [7.111, 12.024, 4.815], [5.578, 3.324, 8.434], [11.295, 5.94, 7.867], [0.184, 0.607, 12.894], [10.814, 12.598, 13.499]], "Te": [[13.112, 10.309, 4.708], [12.43, 11.188, 1.086], [8.743, 2.597, 10.745], [4.64, 2.766, 10.843], [3.879, 13.4, 9.187], [2.415, 10.231, 1.881], [2.82, 8.767, 12.054], [0.649, 3.402, 6.635], [1.169, 11.908, 12.545], [2.838, 6.469, 1.524], [13.759, 0.073, 2.259], [8.589, 11.371, 13.97], [10.723, 8.978, 1.323], [7.562, 11.938, 10.137], [0.179, 5.361, 4.617], [2.471, 12.748, 5.285], [11.491, 3.374, 7.557], [10.449, 6.749, 5.535], [12.721, 7.281, 2.414], [6.039, 5.849, 11.558], [0.549, 10.619, 8.771], [12.523, 4.186, 11.32], [9.614, 6.807, 9.744], [12.588, 8.328, 12.299], [4.873, 11.876, 13.003], [7.554, 8.108, 11.961], [5.48, 11.254, 6.663], [8.466, 9.874, 4.055], [5.954, 6.001, 4.066], [10.178, 10.394, 8.033], [10.543, 1.249, 13.713], [8.638, 0.002, 5.581], [9.467, 5.456, 13.961], [4.209, 9.112, 9.715], [2.115, 5.949, 11.644], [6.233, 2.37, 0.087], [6.266, 8.782, 0.856], [10.293, 13.301, 3.482], [4.737, 1.936, 6.401], [7.228, 2.201, 2.631], [2.848, 8.208, 5.824], [11.235, 12.271, 10.935], [6.864, 7.859, 7.414], [5.746, 12.581, 2.64], [0.004, 3.665, 0.574], [0.287, 1.182, 10.206], [8.214, 3.436, 8.189], [12.632, 13.891, 6.794], [13.628, 7.084, 8.263], [2.821, 0.974, 13.466], [4.053, 5.536, 8.15], [3.027, 2.529, 3.059], [11.097, 3.419, 3.544]]}}, "structure_relaxed_by_dft": {"cubic_cell_side_angstrom": 13.973, "positions_angstrom": {"Ge": [[3.674, 5.9, 4.455], [7.095, 12.639, 12.926], [3.126, 3.435, 0.544], [9.007, 8.982, 6.348], [0.089, 2.995, 3.176], [13.505, 6.709, 10.699], [12.328, 11.434, 7.247], [13.097, 10.611, 11.226], [5.435, 9.242, 5.516], [1.903, 10.361, 4.711], [1.235, 13.043, 10.225], [4.844, 11.463, 10.577], [0.002, 13.131, 4.805], [12.147, 4.932, 0.739], [9.813, 4.789, 11.308], [2.275, 4.409, 9.543], [2.582, 13.562, 2.216], [9.888, 1.707, 2.14], [6.69, 4.67, 13.628], [5.079, 9.846, 2.842], [5.748, 6.066, 1.595], [2.983, 3.483, 5.299], [7.02, 12.27, 4.812], [5.374, 3.487, 8.398], [11.243, 6.041, 7.724], [0.172, 0.747, 13.143], [10.787, 12.396, 13.653]], "Te": [[13.112, 10.518, 4.811], [12.597, 10.98, 1.092], [8.621, 2.54, 10.578], [4.297, 2.969, 10.729], [3.644, 13.502, 9.542], [2.404, 10.084, 2.168], [3.343, 8.593, 12.584], [0.452, 3.432, 6.395], [1.078, 11.766, 12.56], [3.111, 6.118, 1.81], [13.732, 0.101, 2.391], [8.765, 10.92, 0.195], [10.994, 8.711, 1.624], [7.345, 12.03, 10.281], [0.061, 5.607, 4.471], [2.507, 12.793, 5.586], [11.471, 3.515, 7.235], [10.636, 7.203, 5.436], [13.359, 7.161, 1.81], [5.914, 5.84, 11.419], [0.401, 10.749, 8.86], [12.416, 4.387, 11.275], [9.417, 6.742, 9.593], [12.131, 8.397, 12.092], [4.708, 11.367, 13.196], [7.389, 8.15, 12.001], [5.435, 11.661, 6.775], [8.428, 10.171, 4.104], [6.349, 6.145, 4.142], [10.047, 10.539, 8.195], [10.624, 1.085, 13.688], [8.557, 0.286, 5.471], [9.28, 5.155, 13.886], [3.726, 9.176, 9.893], [1.925, 6.191, 11.68], [6.569, 2.011, 13.736], [6.498, 8.48, 0.793], [10.279, 13.477, 3.49], [4.781, 1.903, 6.373], [7.248, 2.038, 2.423], [2.898, 8.305, 6.047], [11.246, 12.418, 11.045], [6.863, 7.911, 7.42], [5.695, 12.468, 2.563], [0.406, 3.389, 0.359], [0.066, 1.366, 10.371], [8.013, 3.327, 8.076], [12.58, 0.052, 6.83], [13.638, 7.112, 8.124], [2.884, 0.59, 13.612], [4.15, 5.762, 8.046], [3.459, 2.226, 2.968], [11.348, 3.685, 3.188]]}}, "run_times": ["a learned potential's quench at 0.5 K/ps in LAMMPS, 4 melts to a run, 4 runs (400 atoms): 4,054 to 4,507 s each on 4 vCPUs (Intel Xeon).", "a learned potential's quench of 6 small cells in LAMMPS (80 atoms): 219 s on 4 vCPUs (AMD EPYC).", "r²SCAN-D3 relaxation, 6 runs (79 to 80 atoms): 255 to 1,025 s each on 16 vCPUs (AMD EPYC, Intel Xeon).", "r²SCAN-D3 single point, 6 runs (79 to 80 atoms): 9 to 16 s each on 16 vCPUs (AMD EPYC, Intel Xeon).", "HSE06 single point, 6 runs (79 to 80 atoms): 25 to 80 s each on 16 vCPUs (AMD EPYC, Intel Xeon)."]}